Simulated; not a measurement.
{"formula": "Y3Pt4In2", "space_group": "C2/m", "property": "orbital make-up of the electronic states", "method": {"name": "r²SCAN, with Löwdin's projections of the states", "program": "our DFT code", "known_error": "In our tests on 61 crystals, our DFT code and VASP agreed within 0.05 eV on a centre and 1 point on a share nine times in ten, but another choice of orbitals often changes a share by 10 to 60% of itself, and typically moves a centre by 0.1 eV, or by 0.3 for an early metal's d and 0.7 for a metal's p."}, "notes": ["Our DFT code projects the states on free atoms' orbitals, made orthogonal by Löwdin's method, and our own script averages over energy, so counts and shares are approximate.", "A shell's centre is the mean energy of the middle 80% of its filled states, over all its element's atoms, and its marks are the means around their 10% and 90% points. Its count includes its share of the bonds, so a formally empty shell has one too.", "Energies are from the Fermi level, and states are counted down to −12 eV, or −17 for Y 4d, In 5s and In 5p. A shell may have gaps between its marks, so its centre is a mean and needn't be a level. Weight in a distant band can pull a mark far out, and the centre too.", "Densities of states are of both spins, and are converged to about 5%, except beside narrow peaks and in dips. Those at the Fermi level are averaged over about 0.1 eV, so beside a steep edge they take in its tail.", "The rest of the states lies in shells that aren't named, such as most elements' outer s, or in no orbital, as between the atoms. Most metals' empty p shells aren't projected on, so their neighbours' counts and shares take in part of that weight.", "The d shell of Y is wide enough to take in part of the neighbours' states, so its weight in the filled states and at the Fermi level can be too high.", "These states are calculated without spin–orbit coupling, which would split In 5p and Pt 5d."], "caution": "The crystal's structure or ground state is in some doubt; see the notes after the results.", "structure": {"cell": {"a": 9.839, "b": 4.404, "c": 9.02, "beta": 93.24}, "sites": [["Y", "2a", 0, 0, 0], ["Y", "4i", 0.3734, 0, 0.6115], ["Pt", "4i", 0.0836, 0, 0.6233], ["Pt", "4i", 0.2977, 0, 0.9102], ["In", "4i", 0.3271, 0, 0.2146]], "relaxed_in": "r²SCAN", "starting_structure": "a guess, made by putting other elements into a known structure and scaling its cell"}, "values": {"filled_shells": {"Y 4d": {"electrons_per_atom": 1.9, "centre_eV": -2.79, "lower_mark_eV": -5.7, "upper_mark_eV": -0.4}, "Pt 5d": {"electrons_per_atom": 9.0, "centre_eV": -3.45, "lower_mark_eV": -4.8, "upper_mark_eV": -2.0}, "In 5s": {"electrons_per_atom": 1.2, "centre_eV": -6.32, "lower_mark_eV": -8.2, "upper_mark_eV": -1.6}, "In 5p": {"electrons_per_atom": 2.3, "centre_eV": -3.16, "lower_mark_eV": -5.8, "upper_mark_eV": -0.5}}, "states_at_the_fermi_level_per_eV_per_atom": 0.53, "mean_states_per_eV_per_atom_in_ranges_from_the_fermi_level": {"−1.5 to 0 eV": 0.46, "−0.3 to 0 eV": 0.48, "0 to 0.3 eV": 0.48, "0 to 1.5 eV": 0.56}, "shares_at_the_fermi_level_percent": {"Y 4d": 42, "In 5p": 21, "Pt 5d": 17, "In 5s": 2, "the rest": 18}, "states_at_the_fermi_level_per_eV_per_atom_of_its_element": {"Y 4d": 0.67, "Pt 5d": 0.2, "In 5s": 0.047, "In 5p": 0.5}}, "ground_state": {"method": "r²SCAN", "program": "our DFT code", "energy_above_hull_meV_per_atom": 90, "magnetic_order": "none"}, "notes_on_the_results": {"notes": ["Within 1.5 eV of the Fermi level the density of states, per eV and atom and averaged over about 0.1 eV, is highest (0.68) at +0.90 eV. Within 1.5 eV of the Fermi level it is lowest (0.38) at −0.35 eV.", "The remaining notes are on the crystal's structure and ground state.", "The crystal's relaxation moved far from the starting structure."]}, "run_times": {"this_property": ["Our DFT code, r²SCAN single point with density of states (9 atoms, 324 k-points, 2,048-point k-mesh for the density of states): 36 s on 16 vCPUs (AMD EPYC)."]}}